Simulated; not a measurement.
{"reaction": "Ir(CH2CHCH2)(CO)2 + H2 → IrH2(CH2CHCH2)(CO)2", "what": "Oxidative addition in the gas: the metal inserts into the H–H bond of H2.", "abbreviations": {"CH2CHCH2": "allyl"}, "about": "One reaction of two uncharged molecules in the gas. The first is a precursor for atomic layer or chemical vapour deposition, a fragment of one or the product of its earlier exchanges, and the other a co-reactant, etchant, by-product or radical that it may meet. Such reactions run where doses overlap, and are only analogues of those on a surface. The reaction was listed by rule, so the same pair may react faster in another way, and its molecules may never have been made. Each is taken as a monomer, though some, such as BH3 and many of Al's, dimerise. Formulas show which atoms are joined, and no multiple bonds.", "method": {"program": "PySCF 2.15.1, in Gaussian basis sets with density fitting. Elements beyond Kr have scalar-relativistic core potentials, and lighter ones no relativity.", "search": "The learned potential OrbMol-v2 searched each molecule's shapes, conformers and spins. It sought the path from random guesses with the bonds half made, and by drawing the free molecules together, and followed each saddle down on both sides. Isomers of one complex are taken to interconvert freely.", "structures": "The lowest few forms of each molecule and the lowest path's saddles were relaxed in ωB97X-D3(BJ), in def2-TZVP with def2-SVP on C and H. So were that path's intermediates, and the reactants' complex and the deepest one where the potential binds them by over 34 kJ/mol, in one whole spin. That functional also gave the harmonic vibrations (by finite differences), the dipoles, the Mayer bond orders and the Hirshfeld charges, whose free atoms are spherical, spin-restricted Hartree–Fock ones.", "energies": "Single points on those structures in def2-TZVPD, with no counterpoise correction. ωB97M-V is the main method, and each molecule has the spin that is lowest in it. Open shells are unrestricted, and so is a singlet saddle, pair's complex or molecule with a partly filled d shell, where ωB97X-D3(BJ) finds that lower. Those states were tested for stability only in that functional, from which the others start. The d⁰ molecules of Cr, Ru and Os were tested too, unless a doubt says otherwise, but are taken as open shells only where all four functionals prefer that by 8 kJ/mol or more, since exact exchange favours it. Other singlet molecules are restricted and untested. r²SCAN has no exact exchange, and usually puts barriers too low. Spin–orbit coupling is left out, but for the levels of free O, OH and halogen atoms, which are from separate first-order PBE0 runs in our DFT code.", "CCSD(T)": "On restricted Hartree–Fock orbitals with a frozen core, in def2-TZVPP, plus MP2's change on going to def2-QZVPP. It isn't extrapolated to a complete basis. Transition metals' outer s and p shells, and the d shells of Ga to Br and In to I, are correlated in these valence bases with no counterpoise correction, which overbinds their saddles and complexes (by up to 26 kJ/mol, or 39%, in a few tests in MP2).", "thermal_terms": "Ideal gases at 1 bar, of rigid rotors with unscaled harmonic vibrations, each in one conformer. The entropy of modes under about 100 cm⁻¹ is damped by Grimme's formula. All the methods share these terms."}, "known_errors": ["Against measurements on small molecules, ωB97M-V missed three of our five marks. Its reaction enthalpies are off by 7 kJ/mol on average (8%) in 27 cases with no transition metal, which passed, and by 20 (24%) in 14 with one, which missed. Its 16 rates of abstraction are off threefold on average, which passed. Its 12 other rates are off twentyfold, and their changes between like cases by 106%, which missed. The worst are its only two of transition metals: Ti(NMe2)4 with NH3 is ten million times too slow, for no known reason, and Fe(CO)4 with H2, which changes spin, 20,000 times too fast. Its 20 activation energies are off by 7 kJ/mol (42%), which missed. In that order CCSD(T), which lacks that Ti case, is off by 6%, 16%, elevenfold, eightfold and 21%. Four more cases have no calculated rate. Nearly all the rates are of silanes and germanes, and none is of Mo, W, Ru, Rh or Ir, nor of an exchange between centres, a silylation, an addition to an oxo or a transfer of O.", "In 47 random cases with a rate, most of them small, a separate search from other random starts gave one over ten times higher in 1 (2%), by 300,000 times, and over ten times lower in 2.", "DFT refines only the potential's lowest saddle for a stage, unless that fails. "], "molecules": {"Ir(CH2CHCH2)(CO)2": {"spin": "singlet", "charges_e": ["Ir -0.00"], "dipole_D": 2.63, "symmetry_number": 1}, "H2": {"spin": "singlet", "reacting_bonds": ["H–H 0.76 Å, order 1.00"], "dipole_D": 0.0, "symmetry_number": 2}, "IrH2(CH2CHCH2)(CO)2": {"spin": "singlet", "reacting_bonds": ["Ir–H 1.62 Å, order 0.80", "Ir–H 1.60 Å, order 0.82"], "charges_e": ["Ir +0.06"], "dipole_D": 2.2, "symmetry_number": 1}}, "the_parted_bond_in_the_product": "H–H 2.05 Å, order 0.05", "reaction_enthalpy_at_298_K_kJ_mol": {"ωB97M-V": -42.3, "PW6B95-D3(BJ)": -20.4, "PBE0-D3(BJ)": -35.5, "r²SCAN-D4": -33.3, "CCSD(T)": -35.8, "range": "21.9 kJ/mol, 65% of their mean size", "signs": "agree"}, "of_which_zero_point_kJ_mol": 19.8, "reaction_entropy_at_298_K_J_mol_K": -118.7, "ωB97M-V_reaction_free_energy_at_1_bar_kJ_mol": {"100 °C": 2.0, "200 °C": 14.2, "300 °C": 26.5, "400 °C": 38.9}, "paths": [{"whole_spin": "singlet", "tries": 176, "path": "The lowest found, which DFT didn't confirm whole, so it has no rate. A lower one may exist.", "stages": [{"saddle_between": "the reactants' complex and an intermediate with both the old and the new bonds, by descents on the potential, whose saddle is like this one", "imaginary_mode_cm-1": "203i", "enthalpy_over_the_free_reactants_at_298_K_kJ_mol": {"ωB97M-V": 16.0, "PW6B95-D3(BJ)": 20.9, "PBE0-D3(BJ)": 15.0, "r²SCAN-D4": 17.1, "CCSD(T)": 20.3, "range": "5.9 kJ/mol, 33% of their mean size", "signs": "agree"}, "of_which_zero_point_kJ_mol": 4.5, "entropy_at_298_K_J_mol_K": -101.6, "parting": ["H–H 0.77 Å, order 0.89"], "forming": ["Ir–H 2.34 Å, order 0.09", "Ir–H 2.34 Å, order 0.09"], "charge_on_the_first_reactants_atoms_e": -0.04, "structure_Å": "Ir 0.00 0.00 0.00; C 1.19 0.27 -1.81; H 0.71 0.54 -2.76; H 1.87 -0.59 -1.87; C 1.47 1.30 -0.87; H 1.14 2.33 -1.04; C 1.95 0.89 0.41; H 2.67 0.05 0.46; H 2.07 1.64 1.20; C -1.64 -0.40 -0.87; O -2.62 -0.57 -1.43; C -0.75 0.32 1.71; O -1.19 0.59 2.73; H 0.95 -2.03 0.66; H 0.71 -2.23 -0.05"}, {"no_saddle_in_DFT": "The potential has one between an intermediate with both the old and the new bonds and the product. DFT converged no saddle from it.", "electronic_energy_of_the_potentials_saddle_over_the_free_reactants_kJ_mol": {"ωB97M-V": 12.0, "PW6B95-D3(BJ)": 32.1, "PBE0-D3(BJ)": 15.8, "r²SCAN-D4": 21.0, "range": "20.1 kJ/mol, 99% of their mean size", "signs": "agree"}}], "lowest_complexes_found": [{"what": "an intermediate with both the old and the new bonds", "enthalpy_over_the_free_reactants_at_298_K_kJ_mol": {"ωB97M-V": 19.4, "PW6B95-D3(BJ)": 33.8, "PBE0-D3(BJ)": 19.5, "r²SCAN-D4": 24.6, "range": "14.4 kJ/mol, 59% of their mean size", "signs": "agree"}, "entropy_at_298_K_J_mol_K": -110.3, "parting": ["H–H 0.84 Å, order 0.71"], "forming": ["Ir–H 1.85 Å, order 0.27", "Ir–H 1.87 Å, order 0.26"], "charge_on_the_first_reactants_atoms_e": -0.06}]}], "run_times": ["search over shapes, conformers and spins, with the learned potential OrbMol-v2, 3 runs (2 to 15 atoms): 12 to 58 s each on 4 vCPUs (Intel Xeon).", "ωB97X-D3(BJ) relaxations and vibrations, and single points in four functionals, in PySCF, 2 runs (13 to 15 atoms): 795 to 1,193 s each on 8 vCPUs (AMD EPYC, Intel Xeon).", "ωB97X-D3(BJ) relaxations and vibrations, and single points in four functionals, in PySCF (2 atoms): 8 s on 4 vCPUs (AMD EPYC).", "search for a reaction's path, with the learned potential OrbMol-v2, 2 runs (15 atoms): 434 to 533 s each on 16 vCPUs (AMD EPYC).", "ωB97X-D3(BJ) saddle search and vibrations, and single points in four functionals, in PySCF, 2 runs (15 atoms): 765 to 7,504 s each on 8 vCPUs (AMD EPYC, Intel Xeon).", "ωB97X-D3(BJ) relaxation of a complex, its vibrations, and single points in four functionals, in PySCF (15 atoms): 1,040 s on 8 vCPUs (AMD EPYC).", "CCSD(T) in a triple-zeta basis, and MP2 in that and a quadruple-zeta one, in PySCF, 2 runs (15 atoms): 2,316 to 2,669 s each on 32 vCPUs (AMD EPYC).", "CCSD(T) in a triple-zeta basis, and MP2 in that and a quadruple-zeta one, in PySCF (13 atoms): 3,160 s on 16 vCPUs (Intel Xeon).", "CCSD(T) in a triple-zeta basis, and MP2 in that and a quadruple-zeta one, in PySCF (2 atoms): 4 s on 4 vCPUs (AMD EPYC)."]}